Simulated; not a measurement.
{"material": "P6₃/mmc V₂AlC(0001) on Fm-3m GeTe(111)", "family": "metals on semiconductors and insulators", "design": {"substrate": "GeTe Fm-3m", "film": "V2AlC", "fit": 1}, "method": "One abrupt interface between two stoichiometric slabs in vacuum, at 0 K, with the film strained to the substrate. Indices are on the axes of each space group's standard setting. Each crystal was relaxed beforehand in r²SCAN+rVV10 in VASP. The learned potential PET-MAD ranked its faces and endings, and with D3 chose the arrangement, and but for magnetic metals and some other magnets set the film's thinning and inner displacements and each slab's far face, which DFT holds as they are. r²SCAN+rVV10 in our DFT code (PAW, 480 eV, dipole correction) relaxed up to 6 Å on each side of the interface, and the same atoms of each slab alone, for up to three pairs of endings. The values are those of the pair with the highest work of separation less the cost of its two cuts, which is the potential's less what the bare slabs gain in DFT. Band edges are those of the unstrained bulk crystals in HSE06, plus any spin–orbit shift from r²SCAN in VASP, lined up by the atoms' potentials in each slab's middle, and followed to the interface along any field there.", "check_against_measurements": {"summary": "The barriers were compared with published measurements on 249 pairs, whatever face was measured and with a pair's two barriers related by its measured gap, and were 0.45 eV off for electrons and 0.53 for holes (root mean square), with the largest misses on wide gaps. Their differences between two substrates under one metal beat predicting none, though for electrons only narrowly without the gaps of over 5 eV, but those between two metals on one substrate didn't: they were 0.44 eV off against 0.38, though 70% of those measured at 0.2 eV or more had the right sign. The works were compared with those of 62 pairs, mostly from liquid drops on ceramics or glass and then raised by 28% (the median by which the solid metals' calculated surface energies exceed their liquids' measured surface tensions), and were 0.76 J/m² too high on average, most of all on nitrides, SiC and diamond, and their differences were worse than predicting none (1.04 against 0.54 J/m²). The dipole is unchecked. Where two metals' barriers were calculated to differ by 0.65 eV or more, the measured difference was typically a third of that, so a ranking of metals is the calculation's, and may not hold in real contacts. The 25 electron barriers that were calculated at 0.6 eV or less, with 1.5 eV or more for holes, were 0.5 eV too low on average. About a fifth of the library was added after this comparison: most of its magnets, ordered alloys and semimetals, every crystal of over 24 atoms, and those with Pr, Nd or a noble gas. Eleven electron barriers with those metals, seven of them Cr's, were then 0.77 eV off, or 0.43 without Cr on BN, which was 2.2 eV too low. Three more were stopped unfinished.", "properties": {"electron barrier": {"bar": "missed, with an error in a change of substrate of 0.63 eV, against a bar of 0.40 and 1.31 for predicting no change", "least_change_taken_as_resolved": "0.65 eV"}, "hole barrier": {"bar": "missed, with an error in a change of substrate of 0.80 eV, against a bar of 0.40 and 1.71 for predicting no change", "least_change_taken_as_resolved": "0.8 eV"}}, "failed": {"a barrier's change between two metals on one substrate": "an error of 0.44 eV, against a bar of 0.40 and 0.38 for predicting no change", "work of separation": "an error in a change of 1.04 J/m², against a bar of 0.45 and 0.54 for predicting no change"}}, "known_limit": "Against measurements of liquid metals on crystals with a gap, this method's works of separation did worse than predicting no change. They are those of ideal, clean faces, and can be many times the measured ones, above all on diamond, SiC and nitrides. Our DFT code often warns that a k-mesh, which is shifted off Γ, lacks the crystal's symmetry. For 107 bulk crystals with that warning, the HSE06 gaps were within 0.1 eV of VASP's. Its effect on the slabs is untested.", "warnings": ["Spin–orbit coupling may close or invert GeTe's gap, which these edges don't allow for, so they may be out by a few tenths of an eV.", "Nothing tests how far the two crystals would react in time, or whether this interface could be grown. Other faces, endings or oxygen contents can give very different values."], "caution": "Some of these results are doubtful; see the notes after them.", "substrate": {"formula": "GeTe", "space_group": "Fm-3m", "lattice_lengths_A": [5.945, 5.945, 5.945], "face": "(111)", "cells_in_the_ending": 2, "outer_planes_before_relaxing": "Ge, Te₂ at 1.7 Å", "on_the_relaxed_bare_face": "each element's outermost atom lies at a depth of 0.0 Å for Ge and 1.3 Å for Te", "hse06_gap_eV": 0.28, "r2scan_rvv10_gap_without_spin_orbit_coupling_eV": 0.12, "spin_orbit_coupling_included": true, "bare_ionisation_energy_eV": 4.43, "bare_electron_affinity_eV": 4.15}, "film": {"formula": "V2AlC", "space_group": "P6_3/mmc", "lattice_lengths_A": [2.88, 2.88, 13.097], "face": "(0001)", "cells_in_the_ending": 1, "outer_planes_before_relaxing": "V, C at 1.1 Å, V at 2.3 Å", "on_the_relaxed_bare_face": "each element's outermost atom lies at a depth of 0.0 Å for V, 1.1 Å for C and 4.4 Å for Al", "note": "The lattice lengths are the unstrained crystal's, and the bare levels the strained film's.", "bare_work_function_eV": 5.03}, "fit": "9 cells of V₂AlC(0001) on 4 of GeTe(111), with [2-1-10] along [01-1], in 61.2 Å² and 128 atoms; the film is strained by −2.7% and −2.7% in the plane and +1.5% along its normal", "values": {"electron_barrier_eV": -0.14, "hole_barrier_eV": 0.43, "work_of_separation_J_per_m2": 2.81, "shortest_distance_across_A": 2.54, "interface_dipole_eV": 1.02}, "standard_errors": {"electron_barrier_eV": 0.2, "hole_barrier_eV": 0.2, "interface_dipole_eV": 0.2}, "definitions": {"electron_barrier_eV": "The substrate's conduction edge less the Fermi level.", "hole_barrier_eV": "The Fermi level less the substrate's valence edge.", "work_of_separation_J_per_m2": "The energy to part the interface into two relaxed slabs, with the film still strained.", "shortest_distance_across_A": "The shortest distance between an atom of the substrate and one of the film.", "interface_dipole_eV": "How far joining raises the film's levels against the substrate's, from where a common vacuum level puts them.", "standard_errors": "Rough allowances for tied endings, a field in a slab, charge in r²SCAN's bands or a semimetal's gap on the k-mesh. They aren't statistical, and leave out the method's own error."}, "search": ["the learned potential PET-MAD, with D3's dispersion, relaxed 32 placings of 2 pairs of endings, and has a work of separation of 3.39 J/m² for this one", "GeTe(111) is made neutral by a partly filled outer plane, and ends, before relaxing and in 2 cells of its face, in Ge, Te₂ at 1.7 Å", "V₂AlC ends, before relaxing and in one cell of its face, in V, C at 1.1 Å, V at 2.3 Å"], "other_endings": [], "bonding": "shortest distance across 2.54 Å (V–Ge, the film's atom first); contacts within 1.17 times their covalent radii and 0.7 Å of both atoms' shortest: V–Ge 9.8 per nm² at 2.54–2.71 Å, V–Te 19.6 per nm² at 2.64–2.91 Å", "structure": {"cell_A": [[4.204, 7.281, 0.0], [-8.407, 0.0, 0.0], [0.0, 0.0, 50.4]], "symbols": "Ge Te Te Ge Ge Te Te Ge Ge Te Te Ge Ge Te Te Ge Ge Te Te Ge Ge Te Te Ge Ge Te Te Ge Ge Te Te Ge Ge Te Te Ge Ge Te Te Ge Ge Te Te Ge Ge Te Te Ge Ge Te Te Ge Ge Te Te Ge Al V C V Al V C V Al V C V Al V C V Al V C V Al V C V Al V C V Al V C V Al V C V Al V C V Al V C V Al V C V Al V C V Al V C V Al V C V Al V C V Al V C V Al V C V", "substrate_atoms": 56, "positions_from_the_learned_potential_A": [[-2.09, 6.06, 7.15], [-4.19, 4.82, 8.52], [-2.1, 1.15, 8.54], [0.01, 0.04, 10.07], [-2.1, 3.71, 10.59], [-2.1, 6.01, 12.14], [-4.2, 2.41, 12.05], [-2.1, 1.21, 13.82], [-0.0, 4.85, 13.82], [-4.2, 7.28, 15.54], [-2.1, 3.64, 15.54], [-4.2, 2.43, 17.25], [-2.1, 6.07, 17.25], [-2.1, 1.21, 18.97], [-0.0, 4.85, 18.97], [-2.1, 3.64, 20.69], [4.2, 7.28, 20.69], [-4.2, 2.43, 22.4], [-2.1, 6.07, 22.4], [-4.2, 4.85, 24.12], [-2.1, 1.21, 24.12], [-2.16, 3.71, 25.92], [-4.23, 7.21, 25.92], [-2.22, 6.06, 27.48], [-4.16, 2.51, 27.52], [-4.24, 4.87, 29.88], [-1.48, 0.61, 29.92], [-1.61, 3.44, 30.08], [2.12, 6.06, 7.15], [0.01, 4.82, 8.52], [-6.3, 1.15, 8.54], [-4.2, 0.04, 10.07], [2.11, 3.71, 10.59], [2.1, 6.01, 12.14], [0.0, 2.41, 12.05], [-6.31, 1.21, 13.82], [-4.2, 4.85, 13.82], [0.0, 7.28, 15.54], [-6.31, 3.64, 15.54], [0.0, 2.43, 17.25], [2.1, 6.07, 17.25], [-6.31, 1.21, 18.97], [-4.2, 4.85, 18.97], [2.1, 3.64, 20.69], [-0.0, 7.28, 20.69], [0.0, 2.43, 22.4], [2.1, 6.07, 22.4], [0.0, 4.85, 24.12], [-6.31, 1.21, 24.12], [-6.23, 3.6, 25.95], [-4.23, 0.02, 26.06], [2.14, 5.98, 27.41], [-0.15, 2.75, 28.02], [-0.04, 5.95, 29.97], [-5.9, 1.15, 29.89], [1.23, 3.53, 30.08], [-0.13, 5.97, 43.25], [-0.13, 4.35, 41.04], [-1.54, 5.16, 39.9], [-0.13, 5.97, 38.74], [-0.14, 4.35, 36.57], [-0.13, 5.97, 34.4], [-1.54, 5.16, 33.23], [-0.14, 4.33, 32.11], [-2.93, 1.12, 43.25], [1.27, 6.78, 41.04], [-4.34, 0.3, 39.9], [-2.94, 1.11, 38.74], [1.26, 6.78, 36.57], [-2.95, 1.1, 34.41], [-4.34, 0.31, 33.21], [1.3, 6.8, 32.11], [-1.53, 3.54, 43.25], [-1.54, 1.92, 41.04], [-2.94, 2.73, 39.9], [-1.54, 3.54, 38.74], [-1.54, 1.92, 36.57], [-1.53, 3.55, 34.42], [-2.95, 2.73, 33.28], [-1.54, 1.93, 32.2], [2.67, 5.97, 43.25], [-5.74, 4.35, 41.04], [1.27, 5.16, 39.9], [2.67, 5.97, 38.74], [-5.74, 4.35, 36.57], [2.67, 5.96, 34.4], [1.27, 5.17, 33.23], [-5.73, 4.35, 32.11], [-0.13, 1.12, 43.25], [-4.34, 6.78, 41.04], [-1.54, 0.3, 39.9], [-0.13, 1.11, 38.74], [-4.34, 6.78, 36.57], [-0.12, 1.1, 34.41], [-1.52, 0.3, 33.28], [-4.36, 6.74, 32.06], [1.27, 3.54, 43.25], [-7.14, 1.92, 41.04], [-0.14, 2.73, 39.9], [1.27, 3.54, 38.74], [-7.14, 1.92, 36.57], [1.27, 3.55, 34.41], [-0.13, 2.73, 33.27], [-7.13, 1.94, 32.14], [-2.93, 5.97, 43.25], [-2.94, 4.35, 41.04], [-4.34, 5.16, 39.9], [-2.94, 5.97, 38.74], [-2.94, 4.35, 36.57], [-2.93, 5.97, 34.39], [-4.34, 5.16, 33.27], [-2.93, 4.31, 32.14], [-5.74, 1.12, 43.25], [-1.54, 6.78, 41.04], [-7.14, 0.3, 39.9], [-5.74, 1.11, 38.74], [-1.54, 6.78, 36.57], [-5.74, 1.11, 34.41], [-7.15, 0.3, 33.22], [-1.53, 6.8, 32.1], [-4.34, 3.54, 43.25], [-4.34, 1.92, 41.04], [-5.74, 2.73, 39.9], [-4.34, 3.54, 38.74], [-4.34, 1.92, 36.57], [-4.35, 3.54, 34.41], [-5.73, 2.72, 33.23], [-4.34, 1.93, 32.09]], "relaxed_positions_A": [[-2.09, 6.06, 7.15], [-4.19, 4.82, 8.52], [-2.1, 1.15, 8.54], [0.01, 0.04, 10.07], [-2.1, 3.71, 10.59], [-2.1, 6.01, 12.14], [-4.2, 2.41, 12.05], [-2.1, 1.21, 13.82], [0.0, 4.85, 13.82], [-4.2, 7.28, 15.54], [-2.1, 3.64, 15.54], [-4.2, 2.43, 17.25], [-2.1, 6.07, 17.25], [-2.1, 1.21, 18.97], [0.0, 4.85, 18.97], [-2.1, 3.64, 20.69], [4.2, 7.28, 20.69], [-4.2, 2.43, 22.4], [-2.1, 6.07, 22.4], [-4.2, 4.85, 24.12], [-2.1, 1.21, 24.12], [-2.13, 3.7, 25.87], [-4.22, 7.21, 25.89], [-2.16, 6.06, 27.46], [-4.1, 2.55, 27.59], [-4.24, 4.87, 29.8], [-1.38, 0.59, 29.84], [-1.69, 3.39, 30.05], [2.12, 6.06, 7.15], [0.01, 4.82, 8.52], [-6.3, 1.15, 8.54], [-4.2, 0.04, 10.07], [2.11, 3.71, 10.59], [2.1, 6.01, 12.14], [0.0, 2.41, 12.05], [-6.31, 1.21, 13.82], [-4.2, 4.85, 13.82], [0.0, 7.28, 15.54], [-6.31, 3.64, 15.54], [0.0, 2.43, 17.25], [2.1, 6.07, 17.25], [-6.31, 1.21, 18.97], [-4.2, 4.85, 18.97], [2.1, 3.64, 20.69], [0.0, 7.28, 20.69], [0.0, 2.43, 22.4], [2.1, 6.07, 22.4], [0.0, 4.85, 24.12], [-6.31, 1.21, 24.12], [-6.22, 3.56, 25.97], [-4.19, -0.03, 25.99], [2.15, 6.0, 27.37], [-0.19, 2.72, 28.03], [-0.01, 5.98, 29.93], [-5.89, 1.15, 29.85], [1.23, 3.52, 30.03], [-0.13, 5.98, 43.22], [-0.13, 4.36, 41.01], [-1.53, 5.17, 39.87], [-0.13, 5.97, 38.7], [-0.13, 4.36, 36.54], [-0.13, 5.97, 34.36], [-1.54, 5.17, 33.2], [-0.14, 4.36, 32.05], [-2.93, 1.12, 43.22], [1.27, 6.78, 41.01], [-4.33, 0.31, 39.87], [-2.93, 1.12, 38.7], [1.27, 6.78, 36.54], [-2.94, 1.11, 34.37], [-4.33, 0.32, 33.19], [1.31, 6.81, 32.07], [-1.53, 3.55, 43.22], [-1.53, 1.93, 41.01], [-2.93, 2.74, 39.87], [-1.53, 3.55, 38.7], [-1.53, 1.93, 36.54], [-1.53, 3.55, 34.37], [-2.94, 2.74, 33.24], [-1.55, 1.92, 32.12], [2.68, 5.98, 43.22], [-5.73, 4.36, 41.01], [1.27, 5.17, 39.87], [2.67, 5.97, 38.7], [-5.73, 4.36, 36.54], [2.67, 5.97, 34.35], [1.27, 5.17, 33.19], [-5.71, 4.37, 32.05], [-0.13, 1.12, 43.22], [-4.33, 6.78, 41.01], [-1.53, 0.31, 39.87], [-0.13, 1.12, 38.7], [-4.33, 6.78, 36.54], [-0.12, 1.12, 34.37], [-1.51, 0.3, 33.24], [-4.34, 6.77, 32.0], [1.28, 3.55, 43.22], [-7.13, 1.93, 41.01], [-0.13, 2.74, 39.87], [1.27, 3.55, 38.7], [-7.14, 1.93, 36.54], [1.26, 3.55, 34.36], [-0.13, 2.74, 33.21], [-7.12, 1.94, 32.1], [-2.93, 5.98, 43.22], [-2.93, 4.36, 41.01], [-4.33, 5.17, 39.87], [-2.93, 5.97, 38.7], [-2.93, 4.36, 36.54], [-2.93, 5.98, 34.35], [-4.33, 5.17, 33.22], [-2.94, 4.34, 32.06], [-5.73, 1.12, 43.22], [-1.53, 6.78, 41.01], [-7.13, 0.31, 39.87], [-5.73, 1.12, 38.7], [-1.53, 6.78, 36.54], [-5.74, 1.11, 34.37], [-7.14, 0.31, 33.19], [-1.51, 6.8, 32.06], [-4.33, 3.55, 43.22], [-4.33, 1.93, 41.01], [-5.73, 2.74, 39.87], [-4.33, 3.55, 38.7], [-4.33, 1.93, 36.54], [-4.35, 3.55, 34.37], [-5.73, 2.74, 33.2], [-4.33, 1.94, 32.09]], "largest_force_eV_per_A": 0.057}, "notes_on_the_results": {"warnings": ["GeTe's bare levels, and so the dipole, are those of its partly filled plane, and may be far from a real surface's. So may the line-up, where the crystals hardly bond.", "The Fermi level has reached r²SCAN's own conduction band, whose carriers hold it back, so the barriers are less sure. The edges are read just behind the relaxed atoms.", "A negative barrier's size isn't reliable, since the edges were corrected after the charge had settled, and the k-mesh misses the band's extremum. It means that there is little or no barrier, and that the other is about the gap.", "The joined cell has rearranged, moving an atom of Te in GeTe by 1.3 Å, and another search could end elsewhere."]}, "run_times": ["structure search with the learned potential PET-MAD and D3 (128 atoms): 185 s on 16 vCPUs (AMD EPYC).", "r²SCAN+rVV10 potentials and edges of a bulk crystal in our DFT code (2 atoms): 3 s on 16 vCPUs (AMD EPYC).", "HSE06 band edges of a bulk crystal in our DFT code (2 atoms): 5 s on 16 vCPUs (AMD EPYC).", "r²SCAN+rVV10 relaxation of a slab in our DFT code, 3 runs (56 to 128 atoms): 23 to 388 s each on 16 vCPUs (Intel Xeon).", "r²SCAN+rVV10 single point of a slab in our DFT code (128 atoms): 272 s on 60 vCPUs (Intel Xeon).", "r²SCAN+rVV10 single point of a slab in our DFT code, 2 runs (56 to 72 atoms): 76 to 245 s each on 16 vCPUs (Intel Xeon)."]}